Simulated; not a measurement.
{"reaction": "PtCl2(CO)2 + SiH2Cl2 → Pt(SiHCl2)Cl(CO)2 + HCl", "what": "Silylation in the gas: the SiHCl2 of SiH2Cl2 takes the place of Cl on Pt, and that leaves with its H.", "about": "One reaction of two uncharged molecules in the gas. The first is a precursor for atomic layer or chemical vapour deposition, a fragment of one or the product of its earlier exchanges, and the other a co-reactant, etchant, by-product or radical that it may meet. Such reactions run where doses overlap, and are only analogues of those on a surface. The reaction was listed by rule, so the same pair may react faster in another way, and its molecules may never have been made. Each is taken as a monomer, though some, such as BH3 and many of Al's, dimerise. Formulas show which atoms are joined, and no multiple bonds.", "method": {"program": "PySCF 2.15.1, in Gaussian basis sets with density fitting. Elements beyond Kr have scalar-relativistic core potentials, and lighter ones no relativity.", "search": "The learned potential OrbMol-v2 searched each molecule's shapes, conformers and spins. It sought the path from random guesses with the bonds half made, and by drawing the free molecules together, and followed each saddle down on both sides. Isomers of one complex are taken to interconvert freely.", "structures": "The lowest few forms of each molecule and the lowest path's saddles were relaxed in ωB97X-D3(BJ), in def2-TZVP with def2-SVP on C and H. So were that path's intermediates, and the reactants' complex and the deepest one where the potential binds them by over 34 kJ/mol, in one whole spin. That functional also gave the harmonic vibrations (by finite differences), the dipoles, the Mayer bond orders and the Hirshfeld charges, whose free atoms are spherical, spin-restricted Hartree–Fock ones.", "energies": "Single points on those structures in def2-TZVPD, with no counterpoise correction. ωB97M-V is the main method, and each molecule has the spin that is lowest in it. Open shells are unrestricted, and so is a singlet saddle, pair's complex or molecule with a partly filled d shell, where ωB97X-D3(BJ) finds that lower. Those states were tested for stability only in that functional, from which the others start. The d⁰ molecules of Cr, Ru and Os were tested too, unless a doubt says otherwise, but are taken as open shells only where all four functionals prefer that by 8 kJ/mol or more, since exact exchange favours it. Other singlet molecules are restricted and untested. r²SCAN has no exact exchange, and usually puts barriers too low. Spin–orbit coupling is left out, but for the levels of free O, OH and halogen atoms, which are from separate first-order PBE0 runs in our DFT code.", "CCSD(T)": "On restricted Hartree–Fock orbitals with a frozen core, in def2-TZVPP, plus MP2's change on going to def2-QZVPP. It isn't extrapolated to a complete basis. Transition metals' outer s and p shells, and the d shells of Ga to Br and In to I, are correlated in these valence bases with no counterpoise correction, which overbinds their saddles and complexes (by up to 26 kJ/mol, or 39%, in a few tests in MP2).", "thermal_terms": "Ideal gases at 1 bar, of rigid rotors with unscaled harmonic vibrations, each in one conformer. The entropy of modes under about 100 cm⁻¹ is damped by Grimme's formula. All the methods share these terms.", "rates": "Transition-state theory from the free reactants over each saddle, with Eckart's tunnelling. That is in series with their meeting, as hard spheres 5 Å across, and with the products' parting, by detailed balance with such a meeting (or for a single product, with its falling apart at kT/h). They're forward rates, in the limit of high pressure, with any complex in a steady state. An error of 10 kJ/mol changes one eightfold at 300 °C. The shared entropies' error can be tenfold too, and isn't in the spread."}, "known_errors": ["Against measurements on small molecules, ωB97M-V missed three of our five marks. Its reaction enthalpies are off by 7 kJ/mol on average (8%) in 27 cases with no transition metal, which passed, and by 20 (24%) in 14 with one, which missed. Its 16 rates of abstraction are off threefold on average, which passed. Its 12 other rates are off twentyfold, and their changes between like cases by 106%, which missed. The worst are its only two of transition metals: Ti(NMe2)4 with NH3 is ten million times too slow, for no known reason, and Fe(CO)4 with H2, which changes spin, 20,000 times too fast. Its 20 activation energies are off by 7 kJ/mol (42%), which missed. In that order CCSD(T), which lacks that Ti case, is off by 6%, 16%, elevenfold, eightfold and 21%. Four more cases have no calculated rate. Nearly all the rates are of silanes and germanes, and none is of Mo, W, Ru, Rh or Ir, nor of an exchange between centres, a silylation, an addition to an oxo or a transfer of O.", "In 47 random cases with a rate, most of them small, a separate search from other random starts gave one over ten times higher in 1 (2%), by 300,000 times, and over ten times lower in 2.", "DFT refines only the potential's lowest saddle for a stage, unless that fails. "], "molecules": {"PtCl2(CO)2": {"spin": "singlet", "reacting_bonds": ["Pt–Cl 2.28 Å, order 0.81"], "charges_e": ["Pt +0.33"], "dipole_D": 5.68, "symmetry_number": 2}, "SiH2Cl2": {"spin": "singlet", "reacting_bonds": ["H–Si 1.47 Å, order 0.94"], "dipole_D": 1.23, "symmetry_number": 2}, "Pt(SiHCl2)Cl(CO)2": {"spin": "singlet", "reacting_bonds": ["Pt–Si 2.34 Å, order 0.84"], "charges_e": ["Pt +0.20"], "dipole_D": 4.54, "symmetry_number": 1}, "HCl": {"spin": "singlet", "reacting_bonds": ["H–Cl 1.28 Å, order 0.99"], "dipole_D": 1.26, "symmetry_number": 1}}, "reaction_enthalpy_at_298_K_kJ_mol": {"ωB97M-V": -37.8, "PW6B95-D3(BJ)": -31.0, "PBE0-D3(BJ)": -31.5, "r²SCAN-D4": -19.1, "CCSD(T)": -34.5, "range": "18.7 kJ/mol, 61% of their mean size", "signs": "agree"}, "of_which_zero_point_kJ_mol": -6.7, "reaction_entropy_at_298_K_J_mol_K": -9.3, "ωB97M-V_reaction_free_energy_at_1_bar_kJ_mol": {"100 °C": -33.6, "200 °C": -31.9, "300 °C": -30.2, "400 °C": -28.4}, "paths": [{"whole_spin": "singlet", "tries": 192, "path": "The lowest found. A lower one may exist.", "stages": [{"saddle_between": "the reactants' complex and an intermediate that of the reacting bonds has only the old Pt–Cl and the new Pt–Si, by descents in DFT", "imaginary_mode_cm-1": "212i", "enthalpy_over_the_free_reactants_at_298_K_kJ_mol": {"ωB97M-V": 114.9, "PW6B95-D3(BJ)": 117.9, "PBE0-D3(BJ)": 108.5, "r²SCAN-D4": 109.8, "CCSD(T)": 116.4, "range": "9.4 kJ/mol, 8% of their mean size", "signs": "agree"}, "of_which_zero_point_kJ_mol": -0.1, "entropy_at_298_K_J_mol_K": -168.1, "parting": ["Pt–Cl 2.43 Å, order 0.67", "H–Si 1.62 Å, order 0.67"], "forming": ["Pt–Si 2.60 Å, order 0.31", "H–Cl 2.81 Å, order 0.00"], "other_bonds_between_the_two": ["Pt–H 1.76 Å, order 0.25"], "charge_on_the_first_reactants_atoms_e": 0.02, "structure_Å": "Pt 0.00 0.00 0.00; C -0.82 -1.74 -0.03; O -1.33 -2.75 -0.01; C 0.96 -0.15 -1.65; O 1.54 -0.21 -2.61; Cl 2.16 0.83 0.74; Cl -0.98 0.27 2.07; Cl -1.69 2.23 -2.59; Si -1.89 1.67 -0.63; H -2.31 2.80 0.22; H -0.32 1.72 -0.23; Cl -3.42 0.32 -0.58"}, {"saddle_between": "an intermediate that of the reacting bonds has only the old Pt–Cl and the new Pt–Si and the products' complex, by descents in DFT", "imaginary_mode_cm-1": "821i", "enthalpy_over_the_free_reactants_at_298_K_kJ_mol": {"ωB97M-V": 96.1, "PW6B95-D3(BJ)": 100.4, "PBE0-D3(BJ)": 85.9, "r²SCAN-D4": 82.8, "CCSD(T)": 92.6, "range": "17.6 kJ/mol, 19% of their mean size", "signs": "agree"}, "of_which_zero_point_kJ_mol": -4.1, "entropy_at_298_K_J_mol_K": -163.2, "parting": ["Pt–Cl 2.58 Å, order 0.40", "H–Si 2.86 Å, order 0.07"], "forming": ["Pt–Si 2.33 Å, order 0.86", "H–Cl 1.78 Å, order 0.36"], "other_bonds_between_the_two": ["Pt–H 1.62 Å, order 0.55"], "charge_on_the_first_reactants_atoms_e": 0.01, "structure_Å": "Pt 0.00 0.00 0.00; C 0.29 -0.44 -1.87; O 0.48 -0.76 -2.93; C -0.48 0.36 1.85; O -0.72 0.50 2.94; Cl -0.74 -2.28 0.33; Cl 2.52 -0.07 0.53; Cl -1.55 3.19 0.72; Si -1.47 1.69 -0.66; H -2.84 1.18 -0.84; H 1.23 1.05 0.03; Cl -0.90 2.51 -2.44"}], "lowest_complexes_found": [{"what": "an intermediate that of the reacting bonds has only the old Pt–Cl and the new Pt–Si", "enthalpy_over_the_free_reactants_at_298_K_kJ_mol": {"ωB97M-V": 19.0, "PW6B95-D3(BJ)": 33.3, "PBE0-D3(BJ)": 23.9, "r²SCAN-D4": 26.6, "range": "14.3 kJ/mol, 56% of their mean size", "signs": "agree"}, "entropy_at_298_K_J_mol_K": -163.1, "parting": ["Pt–Cl 2.31 Å, order 0.74", "H–Si 2.62 Å, order 0.06"], "forming": ["Pt–Si 2.33 Å, order 0.78", "H–Cl 2.71 Å, order 0.03"], "other_bonds_between_the_two": ["Pt–H 1.55 Å, order 0.79", "Cl–Si 4.77 Å, order 0.16", "Cl–Si 2.97 Å, order 0.14"], "charge_on_the_first_reactants_atoms_e": 0.08}]}], "rates": {"°C": [100, 200, 300, 400], "log10_rate_constant_cm3_per_molecule_and_s": {"ωB97M-V": [-31.4, -27.9, -25.7, -24.1], "PW6B95-D3(BJ)": [-31.8, -28.3, -26.0, -24.3], "PBE0-D3(BJ)": [-30.5, -27.2, -25.1, -23.6], "r²SCAN-D4": [-30.7, -27.4, -25.2, -23.7], "CCSD(T)": [-31.6, -28.1, -25.8, -24.2], "range": [1.3, 1.1, 0.9, 0.7]}, "ωB97M-V_log10_chance_per_collision": [-21.8, -18.4, -16.2, -14.6], "ωB97M-V_limited_at_300_°C_by": "a saddle", "ωB97M-V_tunnelling_factor_at_the_highest_saddle": [1.0, 1.0, 1.0, 1.0]}, "doubts": ["Some of these results are doubtful; see the notes after them."], "notes_on_the_results": {"doubts": ["DFT didn't confirm the potential's lowest saddle for a stage of the singlet path, so the one given is from its next, which was up to 39 kJ/mol higher."]}, "run_times": ["search over shapes, conformers and spins, with the learned potential OrbMol-v2, 4 runs (2 to 10 atoms): 10 to 48 s each on 4 vCPUs (AMD EPYC, Intel Xeon).", "ωB97X-D3(BJ) relaxations and vibrations, and single points in four functionals, in PySCF (7 atoms): 2,332 s on 16 vCPUs (AMD EPYC).", "ωB97X-D3(BJ) relaxations and vibrations, and single points in four functionals, in PySCF, 2 runs (2 to 5 atoms): 8 to 66 s each on 4 vCPUs (AMD EPYC).", "ωB97X-D3(BJ) relaxations and vibrations, and single points in four functionals, in PySCF (10 atoms): 1,334 s on 8 vCPUs (AMD EPYC).", "search for a reaction's path, with the learned potential OrbMol-v2, 2 runs (12 atoms): 309 to 462 s each on 16 vCPUs (AMD EPYC).", "ωB97X-D3(BJ) saddle search and vibrations, and single points in four functionals, in PySCF, 2 runs (12 atoms): 2,501 to 6,165 s each on 16 vCPUs (AMD EPYC).", "ωB97X-D3(BJ) relaxation of a complex, its vibrations, and single points in four functionals, in PySCF (12 atoms): 1,219 s on 16 vCPUs (AMD EPYC).", "CCSD(T) in a triple-zeta basis, and MP2 in that and a quadruple-zeta one, in PySCF, 3 runs (10 to 12 atoms): 2,704 to 5,904 s each on 32 vCPUs (AMD EPYC).", "CCSD(T) in a triple-zeta basis, and MP2 in that and a quadruple-zeta one, in PySCF (7 atoms): 822 s on 16 vCPUs (AMD EPYC).", "CCSD(T) in a triple-zeta basis, and MP2 in that and a quadruple-zeta one, in PySCF, 2 runs (2 to 5 atoms): 4 to 63 s each on 4 vCPUs (AMD EPYC)."]}